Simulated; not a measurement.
{"formula": "Mn4Co8Ga3As", "space_group": "R-3m", "property": "magnetic ground state among collinear orders", "method": {"name": "r²SCAN", "program": "dft", "known_error": "On metals of V to Ni other than oxides and halides in our tests, it told rightly whether a magnet has a net moment or is an antiferromagnet in 82 of 96, made strong magnets' net moments 14% too large on average, and gave moments to 13 of 22 that have no magnetic order. Its competing phases and elements may have used any of our builds. Put on one zero, their energies agreed within 0.13 meV per atom in nine of ten, but about one magnetic run in fifty ended in another state."}, "notes": ["The moments are spins alone, and a site's is that within a sphere whose radius is about 0.4 of its atom's shortest bond.", "A label such as Mn1 counts that element's sites, in the structure's order.", "The polarisation is averaged over about 0.1 eV.", "Moments that are too large can reverse the polarisation's sign, as they do in iron.", "In our tests r²SCAN made most magnetic metals' net moments too large, a few by over half. A weak moment can be several times too large, and even a large one may not be real."], "caution": "Some of these results are doubtful; see the notes after them.", "structure": {"cell": {"a": 4.02, "c": 39.371}, "sites": [["Mn", "6c", 0, 0, 0.1236], ["Mn", "6c", 0, 0, 0.3752], ["Co", "6c", 0, 0, 0.0623], ["Co", "6c", 0, 0, 0.1865], ["Co", "6c", 0, 0, 0.3126], ["Co", "6c", 0, 0, 0.4386], ["Ga", "3a", 0, 0, 0], ["Ga", "6c", 0, 0, 0.2502], ["As", "3b", 0, 0, 0.5]], "relaxed_in": "r²SCAN", "starting_structure": "a guess, made by putting other elements into another crystal's structure, and relaxing or resizing it with learned potentials"}, "values": {"magnetic_order": "ferromagnetic", "kind_of_order_is_decided_in_this_method": false, "net_moment_μB_per_formula_unit": 18.77, "magnetisation_T": 1.19, "site_moments_μB": {"Mn1": 3.11, "Mn2": 2.99, "Co1": 0.96, "Co2": 0.94, "Co3": 0.9, "Co4": 1.02, "Ga1": -0.08, "Ga2": -0.07}, "spin_polarisation_at_fermi_level_percent": 47, "list_of_orders": [{"order": "parallel spins", "energy_meV_per_magnetic_atom": 0}, {"order": "spins opposed in none of the Co1–Mn1 pairs at 2.41 Å, 1/4 of the Co3–Mn2 pairs at 2.46 Å and none of the Co2–Mn1 pairs at 2.48 Å", "energy_meV_per_magnetic_atom": 7.4}, {"order": "spins opposed in none of the Co1–Mn1 pairs at 2.41 Å, none of the Co3–Mn2 pairs at 2.46 Å and all of the Co2–Mn1 pairs at 2.48 Å", "energy_meV_per_magnetic_atom": 32}, {"order": "spins opposed in all of the Co1–Mn1 pairs at 2.41 Å, none of the Co3–Mn2 pairs at 2.46 Å and none of the Co2–Mn1 pairs at 2.48 Å", "energy_meV_per_magnetic_atom": 51}]}, "ground_state": {"method": "r²SCAN", "program": "dft", "energy_above_hull_meV_per_atom": 0}, "notes_on_the_results": {"notes": ["By their coarse meshes of k-points, the list's energies can be several meV off.", "The magnetic order is undecided, since the lowest states are too close to rank with confidence. One of them has opposed spins and no net moment, and the values are for another.", "This is the lowest state found from 49 collinear starts. The list's distances and energies, per Mn or Co atom, are from rougher runs with fewer k-points, on the structure relaxed from parallel spins. With the two compared states relaxed and with the full k-points, the best other state lies 1.3 meV per Mn or Co atom higher. The best other state turns over less often than the simplest orders do, as with two layers up and two down, or unevenly, as with one spin in four. Against parallel spins, the lowest of the simplest lies at +35 meV per Mn or Co atom with the full k-points. The list leaves out further states, from +39 up."]}}